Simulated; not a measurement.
{"material": "A monolayer of NbOCl₂, of NbOI₂'s type, at +2% strain along x (with y held), with 180° walls", "series": ["180° walls in a monolayer of NbOCl₂: the strain along x (with y held) changes"], "method": "Plane-wave PAW DFT in VASP, with static nuclei and no spin or spin–orbit coupling, for a free-standing layer. The layer's type of structure is assumed, and it may never have been made in that form. Stripes of the two polarities, with two uncharged walls along the first lattice vector, are relaxed in r²SCAN+rVV10, PBEsol and LDA, each on its own uniform layer's lattice, at 500 eV and 7×2 k-points in the wider cell. The starts aren't shaken, so a wall may be at a minimum or at the top of its barrier to motion, and no reconstruction was searched for. The FFT grids are set by hand, so that compared runs share them, and VASP warns wherever one is under its accurate size.", "definitions": "The layer has metal–oxygen chains along x, which halogens bridge along y, in a rectangular cell of 8 atoms. Its polar shift is the metals' along x, from midway between their oxygens. The pairing is the difference between the long and short metal–metal distances along y. A wall's energy is half the stripes' over the uniform layer's in the same cell, per length, and is negative if stripes are preferred. It's a lone wall's only where the stripes reach nearly the whole uniform shift. Its width is twice the uniform shift over the steepest gradient between rows, and so can't be much under their spacing.", "known_errors": ["These walls weren't checked against measurements. Their energy follows the depth of the polar well, which differs widely between the methods."], "walls that start within a pair of chains, in a period of 2 cells": {"energy_of_a_wall_meV_per_A": {"r²SCAN+rVV10": 1.64, "PBEsol": 1.48, "LDA": 0.97}, "share_of_the_uniform_shift_that_the_stripes_reach": {"r²SCAN+rVV10": 0.98, "PBEsol": 0.98, "LDA": 0.98}, "r²SCAN+rVV10": {"distance_between_walls_A": 6.7, "polar_shift_of_each_row_A": [-0.177, 0.177, 0.177, -0.177], "polar_shift_with_no_walls_A": 0.18}}, "walls that start within a pair of chains, in a period of 4 cells": {"energy_of_a_wall_meV_per_A": {"r²SCAN+rVV10": 1.65, "PBEsol": 1.48, "LDA": 0.96}, "width_A": {"r²SCAN+rVV10": 3.0, "PBEsol": 3.0, "LDA": 3.0}, "share_of_the_uniform_shift_that_the_stripes_reach": {"r²SCAN+rVV10": 1.0, "PBEsol": 1.0, "LDA": 1.0}, "r²SCAN+rVV10": {"distance_between_walls_A": 13.4, "polar_shift_of_each_row_A": [-0.177, 0.177, 0.18, 0.18, 0.177, -0.177, -0.18, -0.18], "polar_shift_with_no_walls_A": 0.18}}, "walls that start between two pairs of chains, in a period of 2 cells": {"energy_of_a_wall_meV_per_A": {"r²SCAN+rVV10": 0.11, "PBEsol": 0.67, "LDA": 0.49}, "share_of_the_uniform_shift_that_the_stripes_reach": {"r²SCAN+rVV10": 1.0, "PBEsol": 1.0, "LDA": 0.99}, "r²SCAN+rVV10": {"distance_between_walls_A": 6.7, "polar_shift_of_each_row_A": [-0.18, -0.18, 0.18, 0.18], "polar_shift_with_no_walls_A": 0.18}}, "walls that start between two pairs of chains, in a period of 4 cells": {"energy_of_a_wall_meV_per_A": {"r²SCAN+rVV10": 0.1, "PBEsol": 0.67, "LDA": 0.49}, "width_A": {"r²SCAN+rVV10": 3.8, "PBEsol": 3.7, "LDA": 3.7}, "share_of_the_uniform_shift_that_the_stripes_reach": {"r²SCAN+rVV10": 1.0, "PBEsol": 1.0, "LDA": 1.0}, "r²SCAN+rVV10": {"distance_between_walls_A": 13.4, "polar_shift_of_each_row_A": [-0.18, -0.18, 0.18, 0.18, 0.18, 0.18, -0.18, -0.18], "polar_shift_with_no_walls_A": 0.18}}, "lower_wall_in_the_wider_stripes": {"r²SCAN+rVV10": "between two pairs of chains", "PBEsol": "between two pairs of chains", "LDA": "between two pairs of chains"}, "methods_agree_on_its_energy's_sign": "too small to tell in some", "r²SCAN+rVV10_structure_of_the_wider_stripes_with_walls_between_two_pairs_of_chains": {"cell_A": [[3.9429, 0.0, 0.0], [0.0, 26.7207, 0.0], [0.0, 0.0, 18.0]], "fractional_positions": {"Nb": "0.9525 0.9452 0.5000; 0.9537 0.0548 0.5000; 0.0718 0.1952 0.5000; 0.0729 0.3048 0.5000; 0.0729 0.4452 0.5000; 0.0718 0.5548 0.5000; 0.9537 0.6952 0.5000; 0.9525 0.8048 0.5000", "O": "0.4982 0.9435 0.5000; 0.4993 0.0566 0.5000; 0.5262 0.1934 0.5000; 0.5273 0.3065 0.5000; 0.5273 0.4435 0.5000; 0.5262 0.5566 0.5000; 0.4993 0.6934 0.5000; 0.4982 0.8065 0.5000", "Cl": "0.0017 0.0000 0.6081; 0.0017 0.0000 0.3919; 0.0127 0.1250 0.5930; 0.0127 0.1250 0.4070; 0.0237 0.2500 0.6081; 0.0237 0.2500 0.3919; 0.0143 0.3750 0.5929; 0.0143 0.3750 0.4071; 0.0237 0.5000 0.6081; 0.0237 0.5000 0.3919; 0.0127 0.6250 0.5930; 0.0127 0.6250 0.4070; 0.0017 0.7500 0.6081; 0.0017 0.7500 0.3919; 0.0112 0.8750 0.5929; 0.0112 0.8750 0.4071"}}, "run_times": ["r²SCAN+rVV10 relaxation in VASP, 7 runs (8 to 16 atoms): 391 to 1,698 s each on 16 vCPUs (AMD EPYC).", "r²SCAN+rVV10 relaxation in VASP, 4 runs (8 to 32 atoms): 1,173 to 8,193 s each on 32 vCPUs (AMD EPYC, Intel Xeon).", "PBEsol relaxation in VASP, 8 runs (8 to 16 atoms): 266 to 2,262 s each on 16 vCPUs (AMD EPYC, Intel Xeon).", "PBEsol relaxation in VASP, 3 runs (32 atoms): 466 to 1,573 s each on 32 vCPUs (AMD EPYC).", "LDA relaxation in VASP, 7 runs (8 to 16 atoms): 243 to 1,215 s each on 16 vCPUs (AMD EPYC).", "LDA relaxation in VASP, 3 runs (32 atoms): 639 to 1,776 s each on 32 vCPUs (AMD EPYC, Intel Xeon)."]}